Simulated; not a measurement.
{"formula": "LaTa2Ni9", "space_group": "R-3m", "property": "orbital make-up of the electronic states", "method": {"name": "r²SCAN, with Löwdin's projections of the states", "program": "our DFT code", "known_error": "In our tests on 61 crystals, our DFT code and VASP agreed within 0.05 eV on a centre and 1 point on a share nine times in ten, but another choice of orbitals often changes a share by 10 to 60% of itself, and typically moves a centre by 0.1 eV, or by 0.3 for an early metal's d and 0.7 for a metal's p."}, "notes": ["Our DFT code projects the states on free atoms' orbitals, made orthogonal by Löwdin's method, and our own script averages over energy, so counts and shares are approximate.", "A shell's centre is the mean energy of the middle 80% of its filled states, over all its element's atoms, and its marks are the means around their 10% and 90% points. Its count includes its share of the bonds, so a formally empty shell has one too.", "Energies are from the Fermi level, and states are counted down to −12 eV, or −17 for La 5d and Ta 5d. A shell may have gaps between its marks, so its centre is a mean and needn't be a level. Weight in a distant band can pull a mark far out, and the centre too.", "Densities of states are of both spins, and are converged to about 5%, except beside narrow peaks and in dips. Those at the Fermi level are averaged over about 0.1 eV, so beside a steep edge they take in its tail.", "The rest of the states lies in shells that aren't named, such as most elements' outer s, or in no orbital, as between the atoms. Most metals' empty p shells aren't projected on, so their neighbours' counts and shares take in part of that weight.", "The d shell of La is wide enough to take in part of the neighbours' states, so its weight in the filled states and at the Fermi level can be too high.", "The f shell of La is empty in the free atom, so its count is mixed in from other states, and its weight in the filled states and at the Fermi level depends much on the projection.", "These states are calculated without spin–orbit coupling, which would split Ta 5d."], "values": {"filled_shells": {"La 5d": {"electrons_per_atom": 2.8, "centre_eV": -2.97, "lower_mark_eV": -5.2, "upper_mark_eV": -0.7}, "La 4f": {"electrons_per_atom": 0.3, "centre_eV": -1.92, "lower_mark_eV": -3.7, "upper_mark_eV": -0.5}, "Ta 5d": {"electrons_per_atom": 4.0, "centre_eV": -3.07, "lower_mark_eV": -5.3, "upper_mark_eV": -0.6}, "Ni 3d": {"electrons_per_atom": 8.8, "centre_eV": -2.18, "lower_mark_eV": -3.9, "upper_mark_eV": -0.7}}, "states_at_the_fermi_level_per_eV_per_atom": 0.68, "mean_states_per_eV_per_atom_in_ranges_from_the_fermi_level": {"−1.5 to 0 eV": 1.72, "−0.3 to 0 eV": 0.8, "0 to 0.3 eV": 1.03, "0 to 1.5 eV": 0.82}, "shares_at_the_fermi_level_percent": {"Ni 3d": 56, "Ta 5d": 27, "La 5d": 5, "La 4f": 1, "the rest": 12}, "states_at_the_fermi_level_per_eV_per_atom_of_its_element": {"La 5d": 0.38, "La 4f": 0.047, "Ta 5d": 1.08, "Ni 3d": 0.51}}, "structure": {"cell": {"a": 4.817, "c": 23.521}, "sites": [["La", "3a", 0, 0, 0], ["Ta", "6c", 0, 0, 0.1439], ["Ni", "3b", 0, 0, 0.5], ["Ni", "6c", 0, 0, 0.3334], ["Ni", "18h", 0.1638, 0.8362, 0.2449]], "relaxed_in": "r²SCAN", "starting_structure": "a guess, made by putting other elements into a known structure and scaling its cell"}, "ground_state": {"method": "r²SCAN", "program": "our DFT code", "energy_above_hull_meV_per_atom": 104, "magnetic_order": "none"}, "notes_on_the_results": {"notes": ["Within 1.5 eV of the Fermi level the density of states, per eV and atom and averaged over about 0.1 eV, is highest (2.50) at −1.05 eV. Within 1.5 eV of the Fermi level it is lowest (0.49) at +1.45 eV."]}, "run_times": {"this_property": ["Our DFT code, r²SCAN single point with density of states (12 atoms, 9×9×9 k-mesh, 16×16×16 k-mesh for the density of states): 48 s on 16 vCPUs (AMD EPYC)."]}}